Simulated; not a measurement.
{"material": "P3₁21 Te(10-10) on Ia-3 Y₂O₃(110)", "family": "junctions of semiconductors and insulators", "design": {"substrate": "Y2O3", "film": "Te", "fit": 1}, "method": "One abrupt interface between two stoichiometric slabs in vacuum, at 0 K, with the film strained to the substrate. Indices are on the axes of each space group's standard setting. Each crystal was relaxed beforehand in r²SCAN+rVV10 in VASP. The learned potential PET-MAD ranked its faces and endings, and with D3 chose the arrangement, and but for magnetic metals and some other magnets set the film's thinning and inner displacements and each slab's far face, which DFT holds as they are. r²SCAN+rVV10 in our DFT code (PAW, 480 eV, dipole correction) relaxed up to 6 Å on each side of the interface, and the same atoms of each slab alone, for up to three pairs of endings. The values are those of the pair with the highest work of separation less the cost of its two cuts, which is the potential's less what the bare slabs gain in DFT. Band edges are those of the unstrained bulk crystals in HSE06, plus any spin–orbit shift from r²SCAN in VASP, lined up by the atoms' potentials in each slab's middle, and followed to the interface along any field there.", "check_against_measurements": {"summary": "The valence offsets were compared with published measurements on 103 pairs, whatever face was measured, and the conduction offsets on 40, many of them derived from measured gaps. They were 0.91 and 0.93 eV off (root mean square). Half of the valence offsets were within 0.38 eV, but 19 missed by over 1 eV, and the worst by 3.9 eV. Sorted afterwards, those with a face that is said to be made neutral by a partly filled plane, or with a warning of a field, did no better than predicting no change, and those with a gap of over 6 eV were about 1.2 eV off. The work and the dipole are unchecked. About a fifth of the library was added after this comparison: most of its magnets, ordered alloys and semimetals, every crystal of over 24 atoms, and those with Pr, Nd or a noble gas.", "properties": {"valence offset": {"bar": "missed, with a mean error in a change of 0.92 eV, against a bar of 0.35 and 1.76 for predicting no change", "least_change_taken_as_resolved": "0.95 eV"}, "conduction offset": {"bar": "missed, with a mean error in a change of 0.70 eV, against a bar of 0.35 and 1.42 for predicting no change", "least_change_taken_as_resolved": "0.95 eV"}}}, "warnings": ["Only those faces of Y₂O₃ that have small cells were tried, so it may have one of lower energy.", "Nothing tests how far the two crystals would react in time, or whether this interface could be grown. Other faces, endings or oxygen contents can give very different values."], "caution": "Some of these results are doubtful; see the notes after them.", "substrate": {"formula": "Y2O3", "space_group": "Ia-3", "lattice_lengths_A": [10.585, 10.585, 10.585], "face": "(110)", "cells_in_the_ending": 1, "outer_planes_before_relaxing": "Y₃O₃, YO₃ at 0.4 Å, YO₃ at 1.9 Å, Y₃O₂ at 2.2 Å", "on_the_relaxed_bare_face": "each element's outermost atom lies at a depth of 0.0 Å for O and 0.1 Å for Y", "hse06_gap_eV": 5.68, "r2scan_rvv10_gap_without_spin_orbit_coupling_eV": 4.61, "spin_orbit_coupling_included": true, "bare_ionisation_energy_eV": 5.93, "bare_electron_affinity_eV": 0.25}, "film": {"formula": "Te", "space_group": "P3_121", "lattice_lengths_A": [4.467, 4.467, 5.95], "face": "(10-10)", "cells_in_the_ending": 1, "outer_planes_before_relaxing": "Te, Te at 1.0 Å, Te at 2.1 Å", "note": "The lattice lengths are the unstrained crystal's, and the bare levels the strained film's.", "hse06_gap_eV": 0.41, "r2scan_rvv10_gap_without_spin_orbit_coupling_eV": 0.34, "spin_orbit_coupling_included": true, "bare_ionisation_energy_eV": 4.71, "bare_electron_affinity_eV": 4.3}, "fit": "6 cells of Te(10-10) on 2 of Y₂O₃(110), with [2-42-3] along [001], in 158.5 Å² and 308 atoms; the film is strained by +2.7% and −3.2% in the plane and −0.6% along its normal", "values": {"valence_offset_eV": 2.4, "conduction_offset_eV": -2.87, "work_of_separation_J_per_m2": 0.51, "shortest_distance_across_A": 2.11, "interface_dipole_eV": 1.19, "alignment": "straddling (type I), with the lower conduction edge in Te and the higher valence edge in Te"}, "standard_errors": {"work_of_separation_J_per_m2": 0.01, "valence_offset_eV": 0.08, "conduction_offset_eV": 0.08, "shortest_distance_across_A": 0.03}, "definitions": {"valence_offset_eV": "The film's valence edge less the substrate's.", "conduction_offset_eV": "The film's conduction edge less the substrate's.", "work_of_separation_J_per_m2": "The energy to part the interface into two relaxed slabs, with the film still strained.", "shortest_distance_across_A": "The shortest distance between an atom of the substrate and one of the film.", "interface_dipole_eV": "How far joining raises the film's levels against the substrate's, from where a common vacuum level puts them.", "standard_errors": "Rough allowances for tied endings, a field in a slab, charge in r²SCAN's bands or a semimetal's gap on the k-mesh. They aren't statistical, and leave out the method's own error."}, "search": ["the learned potential PET-MAD, with D3's dispersion, relaxed 64 placings of 2 pairs of endings, and has a work of separation of 0.58 J/m² for this one", "Y₂O₃ ends, before relaxing and in one cell of its face, in Y₃O₃, YO₃ at 0.4 Å, YO₃ at 1.9 Å, Y₃O₂ at 2.2 Å", "Te ends, before relaxing and in one cell of its face, in Te, Te at 1.0 Å, Te at 2.1 Å", "Te is chiral, and the search may have laid it in either hand"], "other_endings": ["in the same DFT with Y₂O₃ ending in YO₃, Y₃O₂ at 0.4 Å, O at 0.6 Å, Y₃O₃ at 2.1 Å, which ranks 0.03 J/m² behind: valence offset +2.57 eV, conduction offset −2.70 eV, dipole +1.19 eV and work of separation 0.48 J/m², with a bare ionisation energy of 6.10 eV for Y₂O₃ and Te–O nearest across (its joined cell's furthest atom, of Te, moved 0.84 Å)", "another pair of endings ties with the first, in this ranking or in the potential's alone, so its values could have come first"], "bonding": "shortest distance across 2.11 Å (Te–O, the film's atom first); contacts within 1.17 times their covalent radii and 0.7 Å of both atoms' shortest: Te–O 1.3 per nm² at 2.11–2.14 Å, Te–Y 4.4 per nm² at 3.10–3.72 Å", "structure": {"cell_A": [[6.111, 8.643, 0.0], [-12.223, 8.643, 0.0], [0.0, 0.0, 56.0]], "symbols": "O Y O O Y Y O O Y O Y O O O Y Y O O O Y O Y O O Y Y O O Y O Y O O O Y Y O O O Y O Y O O Y Y O O Y O Y O O O Y Y O O O Y O Y O O Y Y O O Y O Y O O O Y Y O O O Y O Y O O Y Y O O Y O Y O O O Y Y O O O Y O Y O O Y Y O O Y O Y O O O Y Y O O O Y O Y O O Y Y O O Y O Y O O O Y Y O O O Y O Y O O Y Y O O Y O Y O O O Y Y O O O Y O Y O O Y Y O O Y O Y O O O Y Y O O O Y O Y O O Y Y O O Y O Y O O O Y Y O O O Y Te Te Te Te Te Te Te Te Te Te Te Te Te Te Te Te Te Te Te Te Te Te Te Te Te Te Te Te Te Te Te Te Te Te Te Te Te Te Te Te Te Te Te Te Te Te Te Te Te Te Te Te Te Te Te Te Te Te Te Te Te Te Te Te Te Te Te Te Te Te Te Te Te Te Te Te Te Te Te Te Te Te Te Te Te Te Te Te Te Te Te Te Te Te Te Te Te Te Te Te Te Te Te Te Te Te Te Te", "substrate_atoms": 200, "positions_from_the_learned_potential_A": [[0.86, 4.26, 7.53], [-7.91, 8.86, 7.72], [-8.39, 10.98, 7.6], [-5.57, 14.57, 7.75], [1.54, 2.23, 7.9], [4.61, 6.53, 7.93], [2.45, 6.98, 7.79], [-3.71, 10.61, 8.1], [-1.24, 4.17, 8.08], [-9.96, 8.66, 8.14], [1.72, 5.35, 9.24], [5.25, 7.83, 9.48], [-6.97, 9.46, 9.54], [-8.18, 13.87, 9.52], [-7.81, 11.64, 9.63], [-1.72, 7.27, 9.55], [-5.62, 12.03, 9.77], [2.09, 3.11, 9.82], [-0.47, 5.4, 9.78], [-4.75, 9.9, 9.88], [-0.73, 8.54, 11.19], [4.38, 6.63, 11.31], [2.06, 6.44, 11.26], [-0.46, 2.31, 11.46], [-1.51, 4.33, 11.53], [-7.64, 8.64, 11.54], [-5.64, 14.98, 11.59], [-8.17, 10.86, 11.76], [-10.49, 10.67, 11.76], [-5.37, 8.72, 11.85], [-1.33, 7.42, 13.15], [-5.64, 11.88, 13.23], [-8.17, 14.23, 13.24], [-0.47, 5.26, 13.31], [1.73, 5.68, 13.39], [-4.38, 10.0, 13.39], [2.06, 3.47, 13.48], [0.86, 7.84, 13.55], [-11.36, 9.45, 13.56], [-7.84, 12.02, 13.64], [3.92, 8.64, 14.94], [-4.78, 13.1, 15.02], [-2.33, 6.71, 15.03], [-8.44, 10.48, 15.18], [-7.64, 15.12, 15.26], [1.53, 2.16, 15.26], [-0.73, 2.48, 15.35], [2.33, 6.25, 15.5], [1.73, 8.5, 15.51], [-6.97, 12.97, 15.58], [-4.38, 9.58, 16.89], [2.19, 3.52, 16.97], [-0.86, 5.12, 16.98], [-11.23, 9.5, 17.05], [-1.73, 7.28, 17.13], [-7.84, 11.6, 17.13], [0.47, 7.7, 17.22], [5.12, 7.38, 17.29], [-6.58, 9.72, 17.3], [1.33, 5.54, 17.38], [-6.84, 12.87, 18.69], [1.33, 2.3, 18.76], [-4.05, 10.76, 18.77], [2.58, 6.62, 18.92], [-7.64, 8.64, 19.01], [-1.53, 4.32, 19.01], [-8.69, 10.66, 19.09], [-2.06, 6.52, 19.24], [-7.44, 14.98, 19.25], [0.73, 4.41, 19.33], [-7.44, 11.75, 20.65], [0.46, 7.55, 20.7], [-11.22, 9.9, 20.72], [-6.58, 9.57, 20.79], [-4.39, 10.0, 20.88], [1.73, 5.68, 20.89], [5.12, 7.8, 20.92], [-5.24, 12.17, 21.03], [-8.32, 13.77, 21.01], [-1.75, 7.68, 21.11], [0.86, 4.33, 22.49], [-7.82, 8.75, 22.53], [-8.45, 10.97, 22.48], [-5.4, 14.84, 22.67], [-10.7, 10.79, 22.81], [4.56, 6.5, 22.8], [2.3, 6.79, 22.83], [-3.76, 10.56, 22.98], [-1.36, 4.2, 23.05], [-10.02, 8.62, 23.15], [1.8, 5.14, 24.35], [5.33, 7.91, 24.37], [-6.86, 9.42, 24.38], [-8.23, 13.65, 24.23], [-7.85, 11.54, 24.56], [-1.84, 7.41, 24.55], [-5.67, 11.93, 24.51], [2.1, 3.03, 24.72], [-0.42, 5.57, 24.81], [-4.82, 9.9, 24.78], [-2.2, 12.9, 7.53], [1.26, 8.86, 7.72], [0.77, 10.98, 7.6], [-2.52, 5.92, 7.75], [-1.51, 10.87, 7.9], [-4.56, 6.53, 7.93], [-6.72, 6.98, 7.79], [-0.66, 1.96, 8.1], [-4.3, 12.81, 8.08], [-0.79, 8.66, 8.14], [-7.44, 5.35, 9.24], [-3.91, 7.83, 9.48], [2.2, 9.46, 9.54], [-5.13, 5.23, 9.52], [1.35, 11.64, 9.63], [-4.77, 15.91, 9.55], [-2.56, 3.38, 9.77], [-0.97, 11.75, 9.82], [-3.52, 14.04, 9.78], [-1.69, 1.26, 9.88], [-9.9, 8.54, 11.19], [-4.79, 6.63, 11.31], [-7.11, 6.44, 11.26], [-3.52, 10.95, 11.46], [-4.57, 12.97, 11.53], [1.52, 8.64, 11.54], [-2.58, 6.34, 11.59], [1.0, 10.86, 11.76], [-1.32, 10.67, 11.76], [3.8, 8.72, 11.85], [-4.38, 16.06, 13.15], [-2.58, 3.24, 13.23], [-5.12, 5.59, 13.24], [-3.53, 13.9, 13.31], [-7.44, 5.68, 13.39], [-1.33, 1.36, 13.39], [-0.99, 12.11, 13.48], [-8.31, 7.84, 13.55], [-2.19, 9.45, 13.56], [1.33, 12.02, 13.64], [-5.25, 8.64, 14.94], [-1.73, 4.46, 15.02], [-5.38, 15.36, 15.03], [0.73, 10.48, 15.18], [-4.58, 6.48, 15.26], [-1.53, 10.8, 15.26], [-3.78, 11.13, 15.35], [-6.84, 6.25, 15.5], [-7.44, 8.5, 15.51], [-3.92, 4.33, 15.58], [-1.33, 0.94, 16.89], [-0.86, 12.16, 16.97], [-3.92, 13.77, 16.98], [-2.06, 9.5, 17.05], [-4.78, 15.92, 17.13], [1.33, 11.6, 17.13], [-8.69, 7.7, 17.22], [-4.05, 7.38, 17.29], [2.58, 9.72, 17.3], [-7.84, 5.54, 17.38], [-3.78, 4.23, 18.69], [-1.73, 10.94, 18.76], [-0.99, 2.12, 18.77], [-6.58, 6.62, 18.92], [1.53, 8.64, 19.01], [-4.58, 12.96, 19.01], [0.47, 10.66, 19.09], [-5.12, 15.17, 19.24], [-4.38, 6.34, 19.25], [-2.33, 13.05, 19.33], [-4.38, 3.12, 20.65], [-8.71, 7.56, 20.7], [-2.05, 9.87, 20.7], [2.59, 9.58, 20.79], [-1.33, 1.36, 20.86], [-7.43, 5.67, 20.87], [-4.05, 7.78, 20.95], [-2.19, 3.56, 21.05], [-5.25, 5.13, 21.02], [-4.79, 16.35, 21.1], [-2.13, 12.9, 22.44], [1.34, 8.76, 22.52], [0.73, 11.02, 22.5], [-2.33, 6.2, 22.74], [-1.52, 10.77, 22.72], [-4.63, 6.48, 22.85], [-6.87, 6.76, 22.82], [-0.74, 1.95, 22.95], [-4.4, 12.85, 23.05], [-0.86, 8.62, 23.1], [-1.33, 13.82, 24.3], [-3.9, 7.92, 24.4], [2.23, 9.46, 24.39], [-5.22, 5.0, 24.32], [1.35, 11.57, 24.59], [-4.81, 15.89, 24.53], [-2.57, 3.3, 24.61], [-0.96, 11.52, 24.78], [-3.45, 14.25, 24.61], [4.27, 9.81, 24.66], [-9.41, 7.28, 48.47], [-11.46, 8.96, 47.57], [4.83, 7.24, 46.48], [-9.53, 9.39, 44.58], [-5.49, 15.42, 43.58], [4.69, 9.37, 42.57], [-9.57, 7.21, 40.75], [-11.6, 8.94, 39.74], [4.69, 7.21, 38.73], [-9.57, 9.37, 36.91], [-5.49, 15.42, 35.89], [4.69, 9.37, 34.88], [-9.57, 7.21, 33.06], [-11.6, 8.94, 32.05], [4.7, 7.21, 31.09], [-9.61, 9.42, 29.29], [-5.46, 15.37, 28.04], [4.82, 9.34, 27.65], [-3.3, 2.96, 48.47], [-5.35, 4.64, 47.57], [-1.28, 11.56, 46.48], [-3.42, 5.07, 44.58], [0.62, 11.1, 43.58], [-1.42, 13.7, 42.57], [-3.46, 2.89, 40.75], [-5.49, 4.62, 39.74], [-1.42, 11.54, 38.73], [-3.46, 5.05, 36.91], [0.62, 11.1, 35.89], [-1.42, 13.7, 34.88], [-3.46, 2.89, 33.06], [-5.49, 4.62, 32.05], [-1.42, 11.51, 31.06], [-3.41, 5.05, 29.07], [0.82, 11.38, 28.05], [-1.26, 13.72, 27.47], [-3.3, 11.6, 48.47], [-5.35, 13.28, 47.57], [-7.39, 11.56, 46.48], [-3.42, 13.71, 44.58], [-5.49, 11.1, 43.58], [-7.53, 13.7, 42.57], [-3.46, 11.54, 40.75], [-5.49, 13.26, 39.74], [-7.53, 11.54, 38.73], [-3.46, 13.7, 36.91], [-5.49, 11.1, 35.89], [-7.53, 13.7, 34.88], [-3.46, 11.54, 33.06], [-5.49, 13.26, 32.05], [-7.55, 11.58, 31.03], [-3.53, 13.6, 29.12], [-5.57, 10.96, 27.96], [-7.78, 13.99, 27.07], [2.82, 7.28, 48.47], [0.76, 8.96, 47.57], [-1.28, 7.24, 46.48], [2.69, 9.39, 44.58], [0.62, 6.78, 43.58], [-1.42, 9.37, 42.57], [2.65, 7.21, 40.75], [0.62, 8.94, 39.74], [-1.42, 7.21, 38.73], [2.65, 9.37, 36.91], [0.62, 6.78, 35.89], [-1.42, 9.37, 34.88], [2.65, 7.21, 33.06], [0.62, 8.94, 32.05], [-1.49, 7.21, 31.0], [2.57, 9.51, 29.3], [0.51, 6.83, 27.97], [-1.84, 10.27, 26.4], [-3.3, 7.28, 48.47], [-5.35, 8.96, 47.57], [-7.39, 7.24, 46.48], [-3.42, 9.39, 44.58], [-5.49, 6.78, 43.58], [-7.53, 9.37, 42.57], [-3.46, 7.21, 40.75], [-5.49, 8.94, 39.74], [-7.53, 7.21, 38.73], [-3.46, 9.37, 36.91], [-5.49, 6.78, 35.89], [-7.53, 9.37, 34.88], [-3.46, 7.21, 33.06], [-5.49, 8.94, 32.05], [-7.54, 7.24, 31.04], [-3.37, 9.37, 28.79], [-5.32, 6.94, 28.17], [-7.78, 9.33, 27.16], [-9.41, 11.6, 48.47], [0.76, 4.64, 47.57], [-1.28, 2.92, 46.48], [2.69, 5.07, 44.58], [0.62, 2.46, 43.58], [-1.42, 5.05, 42.57], [-9.57, 11.54, 40.75], [0.62, 4.62, 39.74], [-1.42, 2.89, 38.73], [2.65, 5.05, 36.91], [0.62, 2.46, 35.89], [-1.42, 5.05, 34.88], [-9.57, 11.54, 33.06], [0.62, 4.62, 32.05], [-1.43, 2.92, 31.05], [2.58, 5.18, 29.15], [0.7, 2.6, 28.25], [-1.4, 5.15, 26.73]], "relaxed_positions_A": [[0.86, 4.26, 7.53], [-7.91, 8.86, 7.72], [-8.39, 10.98, 7.6], [-5.57, 14.57, 7.75], [1.54, 2.23, 7.9], [4.61, 6.53, 7.93], [2.45, 6.98, 7.79], [-3.71, 10.61, 8.1], [-1.24, 4.17, 8.08], [-9.96, 8.66, 8.14], [1.72, 5.35, 9.24], [5.25, 7.83, 9.48], [-6.97, 9.46, 9.54], [-8.18, 13.87, 9.52], [-7.81, 11.64, 9.63], [-1.72, 7.27, 9.55], [-5.62, 12.03, 9.77], [2.09, 3.11, 9.82], [-0.47, 5.4, 9.78], [-4.75, 9.9, 9.88], [-0.73, 8.54, 11.19], [4.38, 6.63, 11.31], [2.06, 6.44, 11.26], [-0.46, 2.31, 11.46], [-1.51, 4.33, 11.53], [-7.64, 8.64, 11.54], [-5.64, 14.98, 11.59], [-8.17, 10.86, 11.76], [-10.49, 10.67, 11.76], [-5.37, 8.72, 11.85], [-1.33, 7.42, 13.15], [-5.64, 11.88, 13.23], [-8.17, 14.23, 13.24], [-0.47, 5.26, 13.31], [1.73, 5.68, 13.39], [-4.38, 10.0, 13.39], [2.06, 3.47, 13.48], [0.86, 7.84, 13.55], [-11.36, 9.45, 13.56], [-7.84, 12.02, 13.64], [3.92, 8.64, 14.94], [-4.78, 13.1, 15.02], [-2.33, 6.71, 15.03], [-8.44, 10.48, 15.18], [-7.64, 15.12, 15.26], [1.53, 2.16, 15.26], [-0.73, 2.48, 15.35], [2.33, 6.25, 15.5], [1.73, 8.5, 15.51], [-6.97, 12.97, 15.58], [-4.38, 9.58, 16.89], [2.19, 3.52, 16.97], [-0.86, 5.12, 16.98], [-11.23, 9.5, 17.05], [-1.73, 7.28, 17.13], [-7.84, 11.6, 17.13], [0.47, 7.7, 17.22], [5.12, 7.38, 17.29], [-6.58, 9.72, 17.3], [1.33, 5.54, 17.38], [-6.84, 12.87, 18.69], [1.33, 2.3, 18.76], [-4.05, 10.76, 18.77], [2.58, 6.62, 18.92], [-7.64, 8.64, 19.01], [-1.53, 4.32, 19.01], [-8.69, 10.66, 19.09], [-2.06, 6.52, 19.24], [-7.44, 14.98, 19.25], [0.73, 4.41, 19.33], [-7.43, 11.75, 20.64], [0.47, 7.56, 20.71], [-11.22, 9.9, 20.72], [-6.58, 9.57, 20.79], [-4.39, 10.0, 20.88], [1.74, 5.68, 20.87], [5.12, 7.8, 20.94], [-5.23, 12.18, 21.04], [-8.31, 13.78, 21.03], [-1.74, 7.68, 21.1], [0.86, 4.34, 22.49], [-7.82, 8.75, 22.51], [-8.46, 10.98, 22.47], [-5.4, 14.84, 22.67], [-10.69, 10.79, 22.79], [4.56, 6.51, 22.8], [2.31, 6.79, 22.83], [-3.75, 10.58, 22.98], [-1.35, 4.19, 23.01], [-10.02, 8.64, 23.14], [1.8, 5.15, 24.33], [5.34, 7.92, 24.39], [-6.87, 9.43, 24.39], [-8.22, 13.67, 24.29], [-7.85, 11.54, 24.53], [-1.84, 7.41, 24.53], [-5.68, 11.94, 24.49], [2.1, 3.04, 24.71], [-0.43, 5.53, 24.82], [-4.83, 9.91, 24.76], [-2.2, 12.9, 7.53], [1.26, 8.86, 7.72], [0.77, 10.98, 7.6], [-2.52, 5.92, 7.75], [-1.51, 10.87, 7.9], [-4.56, 6.53, 7.93], [-6.72, 6.98, 7.79], [-0.66, 1.96, 8.1], [-4.3, 12.81, 8.08], [-0.79, 8.66, 8.14], [-7.44, 5.35, 9.24], [-3.91, 7.83, 9.48], [2.2, 9.46, 9.54], [-5.13, 5.23, 9.52], [1.35, 11.64, 9.63], [-4.77, 15.91, 9.55], [-2.56, 3.38, 9.77], [-0.97, 11.75, 9.82], [-3.52, 14.04, 9.78], [-1.69, 1.26, 9.88], [-9.9, 8.54, 11.19], [-4.79, 6.63, 11.31], [-7.11, 6.44, 11.26], [-3.52, 10.95, 11.46], [-4.57, 12.97, 11.53], [1.52, 8.64, 11.54], [-2.58, 6.34, 11.59], [1.0, 10.86, 11.76], [-1.32, 10.67, 11.76], [3.8, 8.72, 11.85], [-4.38, 16.06, 13.15], [-2.58, 3.24, 13.23], [-5.12, 5.59, 13.24], [-3.53, 13.9, 13.31], [-7.44, 5.68, 13.39], [-1.33, 1.36, 13.39], [-0.99, 12.11, 13.48], [-8.31, 7.84, 13.55], [-2.19, 9.45, 13.56], [1.33, 12.02, 13.64], [-5.25, 8.64, 14.94], [-1.73, 4.46, 15.02], [-5.38, 15.36, 15.03], [0.73, 10.48, 15.18], [-4.58, 6.48, 15.26], [-1.53, 10.8, 15.26], [-3.78, 11.13, 15.35], [-6.84, 6.25, 15.5], [-7.44, 8.5, 15.51], [-3.92, 4.33, 15.58], [-1.33, 0.94, 16.89], [-0.86, 12.16, 16.97], [-3.92, 13.77, 16.98], [-2.06, 9.5, 17.05], [-4.78, 15.92, 17.13], [1.33, 11.6, 17.13], [-8.69, 7.7, 17.22], [-4.05, 7.38, 17.29], [2.58, 9.72, 17.3], [-7.84, 5.54, 17.38], [-3.78, 4.23, 18.69], [-1.73, 10.94, 18.76], [-0.99, 2.12, 18.77], [-6.58, 6.62, 18.92], [1.53, 8.64, 19.01], [-4.58, 12.96, 19.01], [0.47, 10.66, 19.09], [-5.12, 15.17, 19.24], [-4.38, 6.34, 19.25], [-2.33, 13.05, 19.33], [-4.39, 3.11, 20.64], [-8.7, 7.56, 20.71], [-2.05, 9.88, 20.71], [2.59, 9.58, 20.79], [-1.33, 1.36, 20.85], [-7.42, 5.68, 20.86], [-4.04, 7.79, 20.95], [-2.19, 3.55, 21.05], [-5.25, 5.14, 21.02], [-4.79, 16.35, 21.1], [-2.11, 12.9, 22.44], [1.35, 8.77, 22.51], [0.73, 11.02, 22.5], [-2.31, 6.2, 22.74], [-1.51, 10.77, 22.7], [-4.62, 6.49, 22.83], [-6.86, 6.78, 22.81], [-0.74, 1.96, 22.94], [-4.39, 12.85, 23.05], [-0.85, 8.63, 23.1], [-1.32, 13.85, 24.27], [-3.87, 7.95, 24.36], [2.27, 9.5, 24.35], [-5.22, 5.0, 24.29], [1.38, 11.59, 24.57], [-4.8, 15.89, 24.51], [-2.52, 3.34, 24.67], [-0.94, 11.52, 24.81], [-3.43, 14.26, 24.6], [4.3, 9.82, 24.67], [-9.5, 7.28, 48.45], [-11.56, 8.97, 47.56], [4.73, 7.24, 46.46], [-9.63, 9.39, 44.56], [-5.58, 15.42, 43.56], [4.59, 9.38, 42.55], [-9.67, 7.22, 40.73], [-11.7, 8.94, 39.72], [4.59, 7.22, 38.71], [-9.67, 9.38, 36.89], [-5.58, 15.42, 35.87], [4.59, 9.38, 34.86], [-9.67, 7.22, 33.04], [-11.7, 8.94, 32.03], [4.58, 7.2, 31.07], [-9.6, 9.33, 29.32], [-5.48, 15.31, 28.12], [4.78, 9.24, 27.67], [-3.39, 2.96, 48.45], [-5.45, 4.65, 47.56], [-1.38, 11.56, 46.46], [-3.52, 5.07, 44.56], [0.53, 11.1, 43.56], [-1.52, 13.7, 42.55], [-3.56, 2.9, 40.73], [-5.58, 4.62, 39.72], [-1.52, 11.54, 38.71], [-3.56, 5.06, 36.89], [0.53, 11.1, 35.87], [-1.52, 13.7, 34.86], [-3.56, 2.9, 33.04], [-5.58, 4.62, 32.03], [-1.52, 11.51, 31.06], [-3.45, 4.99, 29.09], [0.76, 11.46, 28.1], [-1.32, 13.75, 27.48], [-3.39, 11.61, 48.45], [-5.45, 13.29, 47.56], [-7.49, 11.56, 46.46], [-3.52, 13.71, 44.56], [-5.58, 11.1, 43.56], [-7.63, 13.7, 42.55], [-3.56, 11.54, 40.73], [-5.58, 13.26, 39.72], [-7.63, 11.54, 38.71], [-3.56, 13.7, 36.89], [-5.58, 11.1, 35.87], [-7.63, 13.7, 34.86], [-3.56, 11.54, 33.04], [-5.58, 13.26, 32.03], [-7.65, 11.55, 31.01], [-3.52, 13.53, 29.17], [-5.56, 10.94, 27.99], [-7.76, 13.96, 27.03], [2.72, 7.28, 48.45], [0.66, 8.97, 47.56], [-1.38, 7.24, 46.46], [2.59, 9.39, 44.56], [0.53, 6.78, 43.56], [-1.52, 9.38, 42.55], [2.56, 7.22, 40.73], [0.53, 8.94, 39.72], [-1.52, 7.22, 38.71], [2.56, 9.38, 36.89], [0.53, 6.78, 35.87], [-1.52, 9.38, 34.86], [2.56, 7.22, 33.04], [0.53, 8.94, 32.03], [-1.56, 7.19, 31.01], [2.52, 9.5, 29.28], [0.49, 6.71, 27.94], [-1.77, 10.32, 26.38], [-3.39, 7.28, 48.45], [-5.45, 8.97, 47.56], [-7.49, 7.24, 46.46], [-3.52, 9.39, 44.56], [-5.58, 6.78, 43.56], [-7.63, 9.38, 42.55], [-3.56, 7.22, 40.73], [-5.58, 8.94, 39.72], [-7.63, 7.22, 38.71], [-3.56, 9.38, 36.89], [-5.58, 6.78, 35.87], [-7.63, 9.38, 34.86], [-3.56, 7.22, 33.04], [-5.58, 8.94, 32.03], [-7.6, 7.2, 31.04], [-3.41, 9.28, 28.81], [-5.36, 6.95, 28.28], [-7.77, 9.3, 27.17], [-9.5, 11.61, 48.45], [0.66, 4.65, 47.56], [-1.38, 2.92, 46.46], [2.59, 5.07, 44.56], [0.53, 2.46, 43.56], [-1.52, 5.06, 42.55], [-9.67, 11.54, 40.73], [0.53, 4.62, 39.72], [-1.52, 2.9, 38.71], [2.56, 5.06, 36.89], [0.53, 2.46, 35.87], [-1.52, 5.06, 34.86], [-9.67, 11.54, 33.04], [0.53, 4.62, 32.03], [-1.52, 2.89, 31.03], [2.56, 5.07, 29.11], [0.68, 2.5, 28.28], [-1.38, 5.04, 26.64]], "largest_force_eV_per_A": 0.047}, "notes_on_the_results": {"warnings": ["The joined cell has rearranged, moving an atom of Te in Te by 1.3 Å, and another search could end elsewhere."]}, "run_times": ["structure search with the learned potential PET-MAD and D3 (308 atoms): 830 s on 16 vCPUs (AMD EPYC).", "r²SCAN+rVV10 potentials and edges of a bulk crystal in our DFT code, 2 runs (3 to 40 atoms): 4 to 9 s each on 16 vCPUs (AMD EPYC).", "HSE06 band edges of a bulk crystal in our DFT code (40 atoms): 12 s on 60 vCPUs (AMD EPYC).", "HSE06 band edges of a bulk crystal in our DFT code (3 atoms): 7 s on 16 vCPUs (AMD EPYC).", "r²SCAN+rVV10 relaxation of a slab in our DFT code, 2 runs (308 atoms): 2,953 to 2,965 s each on 60 vCPUs (AMD EPYC, Intel Xeon).", "r²SCAN+rVV10 single point of a slab in our DFT code, 5 runs (108 to 308 atoms): 89 to 1,366 s each on 16 vCPUs (AMD EPYC).", "r²SCAN+rVV10 relaxation of a slab in our DFT code, 3 runs (108 to 200 atoms): 214 to 308 s each on 16 vCPUs (AMD EPYC).", "r²SCAN+rVV10 relaxation of a slab in our DFT code, with no result as it stopped with an error, 4 runs: 1,839 to 2,743 s each on 16 vCPUs (Intel Xeon)."]}